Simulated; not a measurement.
{"material": "P6₃/mcm Hf₅Si₃(10-10) on P4₁2₁2 MgAs₄(100)", "family": "metals on semiconductors and insulators", "design": {"substrate": "MgAs4", "film": "Hf5Si3", "fit": 1}, "method": "One abrupt interface between two stoichiometric slabs in vacuum, at 0 K, with the film strained to the substrate. Indices are on the axes of each space group's standard setting. Each crystal was relaxed beforehand in r²SCAN+rVV10 in VASP. The learned potential PET-MAD ranked its faces and endings, and with D3 chose the arrangement, and but for magnetic metals and some other magnets set the film's thinning and inner displacements and each slab's far face, which DFT holds as they are. r²SCAN+rVV10 in our DFT code (PAW, 480 eV, dipole correction) relaxed up to 6 Å on each side of the interface, and the same atoms of each slab alone, for up to three pairs of endings. The values are those of the pair with the highest work of separation less the cost of its two cuts, which is the potential's less what the bare slabs gain in DFT. Band edges are those of the unstrained bulk crystals in HSE06, plus any spin–orbit shift from r²SCAN in VASP, lined up by the atoms' potentials in each slab's middle, and followed to the interface along any field there.", "check_against_measurements": {"summary": "The barriers were compared with published measurements on 249 pairs, whatever face was measured and with a pair's two barriers related by its measured gap, and were 0.45 eV off for electrons and 0.53 for holes (root mean square), with the largest misses on wide gaps. Their differences between two substrates under one metal beat predicting none, though for electrons only narrowly without the gaps of over 5 eV, but those between two metals on one substrate didn't: they were 0.44 eV off against 0.38, though 70% of those measured at 0.2 eV or more had the right sign. The works were compared with those of 62 pairs, mostly from liquid drops on ceramics or glass and then raised by 28% (the median by which the solid metals' calculated surface energies exceed their liquids' measured surface tensions), and were 0.76 J/m² too high on average, most of all on nitrides, SiC and diamond, and their differences were worse than predicting none (1.04 against 0.54 J/m²). The dipole is unchecked. Where two metals' barriers were calculated to differ by 0.65 eV or more, the measured difference was typically a third of that, so a ranking of metals is the calculation's, and may not hold in real contacts. The 25 electron barriers that were calculated at 0.6 eV or less, with 1.5 eV or more for holes, were 0.5 eV too low on average. About a fifth of the library was added after this comparison: most of its magnets, ordered alloys and semimetals, every crystal of over 24 atoms, and those with Pr, Nd or a noble gas. Eleven electron barriers with those metals, seven of them Cr's, were then 0.77 eV off, or 0.43 without Cr on BN, which was 2.2 eV too low. Three more were stopped unfinished.", "properties": {"electron barrier": {"bar": "missed, with an error in a change of substrate of 0.63 eV, against a bar of 0.40 and 1.31 for predicting no change", "least_change_taken_as_resolved": "0.65 eV"}, "hole barrier": {"bar": "missed, with an error in a change of substrate of 0.80 eV, against a bar of 0.40 and 1.71 for predicting no change", "least_change_taken_as_resolved": "0.8 eV"}}, "failed": {"a barrier's change between two metals on one substrate": "an error of 0.44 eV, against a bar of 0.40 and 0.38 for predicting no change", "work of separation": "an error in a change of 1.04 J/m², against a bar of 0.45 and 0.54 for predicting no change"}}, "known_limit": "Against measurements of liquid metals on crystals with a gap, this method's works of separation did worse than predicting no change. They are those of ideal, clean faces, and can be many times the measured ones, above all on diamond, SiC and nitrides.", "warnings": ["Nothing tests how far the two crystals would react in time, or whether this interface could be grown. Other faces, endings or oxygen contents can give very different values."], "caution": "Some of these results are doubtful; see the notes after them.", "substrate": {"formula": "MgAs4", "space_group": "P4_12_12", "lattice_lengths_A": [5.401, 5.401, 15.846], "face": "(100)", "cells_in_the_ending": 1, "outer_planes_before_relaxing": "Mg, As at 0.9 Å, As₂ at 1.5 Å, As at 2.0 Å (the cut goes through a plane of As₃, and leaves it partly filled, with As)", "on_the_relaxed_bare_face": "each element's outermost atom lies at a depth of 0.0 Å for As and 0.2 Å for Mg", "hse06_gap_eV": 1.4, "r2scan_rvv10_gap_without_spin_orbit_coupling_eV": 1.08, "spin_orbit_coupling_included": true, "bare_ionisation_energy_eV": 4.85, "bare_electron_affinity_eV": 3.45}, "film": {"formula": "Hf5Si3", "space_group": "P6_3/mcm", "lattice_lengths_A": [7.846, 7.846, 5.456], "face": "(10-10)", "cells_in_the_ending": 1, "outer_planes_before_relaxing": "Hf₂, Hf₂ at 0.5 Å, Si₂ at 0.9 Å, Si₂ at 2.4 Å", "on_the_relaxed_bare_face": "each element's outermost atom lies at a depth of 0.0 Å for Hf and 0.6 Å for Si", "note": "The lattice lengths are the unstrained crystal's, and the bare levels the strained film's.", "bare_work_function_eV": 3.78}, "fit": "2 cells of Hf₅Si₃(10-10) on 1 of MgAs₄(100), with [0001] along [010], in 85.6 Å² and 154 atoms; the film is strained by +1.0% and −1.0% in the plane and +0.0% along its normal", "values": {"electron_barrier_eV": 1.03, "hole_barrier_eV": 0.37, "work_of_separation_J_per_m2": 2.32, "shortest_distance_across_A": 2.34, "interface_dipole_eV": -0.71}, "standard_errors": {}, "definitions": {"electron_barrier_eV": "The substrate's conduction edge less the Fermi level.", "hole_barrier_eV": "The Fermi level less the substrate's valence edge.", "work_of_separation_J_per_m2": "The energy to part the interface into two relaxed slabs, with the film still strained.", "shortest_distance_across_A": "The shortest distance between an atom of the substrate and one of the film.", "interface_dipole_eV": "How far joining raises the film's levels against the substrate's, from where a common vacuum level puts them."}, "search": ["the learned potential PET-MAD, with D3's dispersion, relaxed 48 placings of 6 pairs of endings, and has a work of separation of 2.43 J/m² for this one", "MgAs₄ ends, before relaxing and in one cell of its face, in Mg, As at 0.9 Å, As₂ at 1.5 Å, As at 2.0 Å (the cut goes through a plane of As₃, and leaves it partly filled, with As)", "Hf₅Si₃ ends, before relaxing and in one cell of its face, in Hf₂, Hf₂ at 0.5 Å, Si₂ at 0.9 Å, Si₂ at 2.4 Å"], "other_endings": ["in the same DFT with MgAs₄ ending in Mg, As at 1.1 Å, As at 1.5 Å, As at 2.0 Å (the cut goes through a plane of As₂, and leaves it partly filled, with As), which ranks 0.22 J/m² behind: electron barrier 0.86 eV, hole barrier 0.55 eV, dipole −0.79 eV and work of separation 2.06 J/m², with a bare ionisation energy of 5.12 eV for MgAs₄ and Si–As nearest across (its joined cell's furthest atom, of As, moved 4.05 Å; less sure, for a field in a slab, states deep in a bare slab's gap, a rearranged joined cell and the start of a reaction or of mixing)", "in the same DFT with Hf₅Si₃ ending in Si₂, Hf₂ at 0.4 Å, Hf₂ at 0.9 Å, Hf₂Si₂ at 2.7 Å, which ranks 0.79 J/m² behind: electron barrier 1.01 eV, hole barrier 0.39 eV, dipole +0.07 eV and work of separation 1.46 J/m², with a bare work function of 4.53 eV for Hf₅Si₃ and Si–As nearest across (its joined cell's furthest atom, of Mg, moved 1.97 Å; less sure, for a rearranged joined cell and the start of a reaction or of mixing)"], "bonding": "shortest distance across 2.34 Å (Si–As, the film's atom first); contacts within 1.17 times their covalent radii and 0.7 Å of both atoms' shortest: Si–As 1.2 per nm² at 2.34 Å, Hf–As 16.4 per nm² at 2.52–3.32 Å, Si–Mg 1.2 per nm² at 2.74 Å, Hf–Mg 2.3 per nm² at 3.14–3.17 Å", "structure": {"cell_A": [[5.401, 0.0, 0.0], [0.0, 15.846, 0.0], [0.0, 0.0, 50.4]], "symbols": "Mg As As As As Mg As As As As As As As As Mg Mg As As As As As As As As Mg Mg As As As As As As As As Mg Mg As As As As As As As As Mg Mg As As As As As As As As Mg Mg As As As As As As As As Mg Mg As As As As As As As As Mg Mg As As As As As As As As Mg As As As As Mg Hf Hf Si Si Hf Hf Hf Hf Si Si Si Si Hf Hf Hf Hf Hf Hf Si Si Hf Hf Hf Hf Si Si Si Si Hf Hf Hf Hf Hf Hf Si Si Hf Hf Hf Hf Si Si Si Si Hf Hf Hf Hf Hf Hf Si Si Hf Hf Hf Hf Si Si Si Si Hf Hf Hf Hf", "substrate_atoms": 90, "positions_from_the_learned_potential_A": [[1.71, 11.59, 6.78], [3.16, 13.8, 6.58], [0.35, 0.22, 7.82], [2.86, 9.39, 7.3], [4.82, 12.49, 7.78], [1.17, 8.07, 8.84], [2.42, 14.98, 8.58], [5.26, 2.16, 8.95], [3.48, 10.89, 9.12], [4.89, 5.96, 9.26], [0.49, 13.81, 9.56], [1.85, 3.29, 9.8], [0.07, 10.02, 10.2], [3.17, 7.16, 10.47], [4.32, 0.04, 10.55], [1.68, 11.9, 11.19], [0.38, 4.74, 11.17], [2.81, 1.98, 11.61], [4.46, 8.67, 11.92], [3.26, 13.89, 12.06], [2.16, 5.94, 12.3], [0.95, 0.75, 12.54], [2.58, 9.9, 12.72], [5.04, 12.63, 13.13], [3.77, 3.96, 13.25], [1.07, 7.92, 13.81], [2.34, 15.1, 13.93], [5.28, 1.98, 14.34], [3.65, 11.14, 14.52], [4.86, 5.94, 14.76], [0.54, 13.87, 15.0], [1.75, 3.22, 15.24], [0.12, 9.9, 15.42], [3.06, 7.18, 15.83], [4.33, 0.0, 15.95], [1.63, 11.88, 16.51], [0.36, 4.71, 16.63], [2.82, 1.98, 17.04], [4.45, 8.67, 17.22], [3.24, 13.86, 17.46], [2.16, 5.94, 17.7], [0.95, 0.75, 17.94], [2.58, 9.9, 18.12], [5.04, 12.63, 18.53], [3.77, 3.96, 18.65], [1.07, 7.92, 19.21], [2.34, 15.1, 19.33], [5.28, 1.98, 19.74], [3.65, 11.14, 19.92], [4.86, 5.94, 20.16], [0.54, 13.87, 20.4], [1.75, 3.22, 20.64], [0.12, 9.9, 20.82], [3.06, 7.18, 21.23], [4.33, 0.0, 21.35], [1.63, 11.88, 21.91], [0.36, 4.71, 22.03], [2.82, 1.98, 22.44], [4.45, 8.67, 22.62], [3.24, 13.86, 22.86], [2.16, 5.94, 23.1], [0.95, 0.75, 23.34], [2.58, 9.9, 23.52], [5.04, 12.63, 23.93], [3.77, 3.96, 24.05], [1.07, 7.92, 24.61], [2.34, 15.1, 24.73], [5.28, 1.98, 25.14], [3.65, 11.14, 25.32], [4.82, 6.01, 25.53], [0.54, 13.83, 25.8], [1.76, 3.3, 25.94], [0.09, 9.89, 26.23], [2.99, 7.24, 26.61], [4.31, 15.68, 26.68], [1.14, 11.92, 27.64], [0.4, 4.81, 27.39], [3.01, 1.99, 27.56], [4.38, 8.68, 28.02], [3.06, 13.77, 28.4], [2.12, 6.11, 28.57], [1.19, 0.59, 28.26], [2.63, 10.13, 29.02], [4.28, 11.93, 29.45], [3.75, 4.04, 29.13], [2.53, 15.52, 30.14], [1.22, 3.57, 30.11], [5.4, 9.14, 30.89], [0.08, 14.28, 30.37], [5.13, 1.29, 30.32], [5.32, 9.12, 43.74], [2.62, 13.29, 43.75], [5.32, 14.29, 43.82], [2.62, 8.12, 43.82], [5.32, 12.19, 42.18], [2.62, 10.22, 42.18], [1.27, 15.17, 41.56], [3.97, 15.17, 41.56], [2.62, 12.76, 41.18], [5.32, 9.65, 41.18], [5.32, 13.61, 39.71], [2.62, 8.8, 39.71], [1.27, 11.21, 39.32], [3.97, 11.2, 39.32], [2.62, 14.17, 38.76], [5.32, 8.24, 38.76], [5.32, 13.16, 37.05], [2.62, 9.25, 37.05], [5.32, 10.34, 37.05], [2.62, 12.07, 37.05], [5.32, 8.18, 35.42], [2.62, 14.15, 35.36], [1.29, 11.23, 34.81], [3.97, 11.21, 34.8], [2.61, 8.8, 34.34], [5.3, 13.6, 34.41], [5.36, 9.63, 33.18], [2.65, 12.69, 32.85], [1.26, 7.22, 32.49], [3.99, 7.24, 32.52], [2.72, 10.13, 31.77], [5.34, 12.14, 31.97], [5.32, 1.2, 43.74], [2.62, 5.37, 43.75], [5.32, 6.36, 43.82], [2.62, 0.2, 43.82], [5.32, 4.27, 42.18], [2.62, 2.3, 42.18], [1.27, 7.24, 41.56], [3.97, 7.24, 41.56], [2.62, 4.83, 41.18], [5.32, 1.73, 41.18], [5.32, 5.68, 39.71], [2.62, 0.88, 39.71], [1.27, 3.28, 39.32], [3.97, 3.28, 39.32], [2.62, 6.25, 38.76], [5.32, 0.32, 38.76], [5.32, 5.23, 37.05], [2.62, 1.33, 37.05], [5.32, 2.42, 37.05], [2.62, 4.15, 37.05], [5.3, 0.28, 35.41], [2.62, 6.26, 35.35], [1.25, 3.28, 34.79], [3.95, 3.28, 34.81], [2.62, 0.85, 34.42], [5.32, 5.7, 34.42], [5.31, 1.67, 33.01], [2.59, 4.84, 32.9], [1.28, 15.12, 32.59], [3.98, 15.15, 32.53], [2.58, 2.25, 32.04], [5.25, 4.23, 32.12]], "relaxed_positions_A": [[1.71, 11.59, 6.78], [3.16, 13.8, 6.58], [0.35, 0.22, 7.82], [2.86, 9.39, 7.3], [4.82, 12.49, 7.78], [1.17, 8.07, 8.84], [2.42, 14.98, 8.58], [5.26, 2.16, 8.95], [3.48, 10.89, 9.12], [4.89, 5.96, 9.26], [0.49, 13.81, 9.56], [1.85, 3.29, 9.8], [0.07, 10.02, 10.2], [3.17, 7.16, 10.47], [4.32, 0.04, 10.55], [1.68, 11.9, 11.19], [0.38, 4.74, 11.17], [2.81, 1.98, 11.61], [4.46, 8.67, 11.92], [3.26, 13.89, 12.06], [2.16, 5.94, 12.3], [0.95, 0.75, 12.54], [2.58, 9.9, 12.72], [5.04, 12.63, 13.13], [3.77, 3.96, 13.25], [1.07, 7.92, 13.81], [2.34, 15.1, 13.93], [5.28, 1.98, 14.34], [3.65, 11.14, 14.52], [4.86, 5.94, 14.76], [0.54, 13.87, 15.0], [1.75, 3.22, 15.24], [0.12, 9.9, 15.42], [3.06, 7.18, 15.83], [4.33, 0.0, 15.95], [1.63, 11.88, 16.51], [0.36, 4.71, 16.63], [2.82, 1.98, 17.04], [4.45, 8.67, 17.22], [3.24, 13.86, 17.46], [2.16, 5.94, 17.7], [0.95, 0.75, 17.94], [2.58, 9.9, 18.12], [5.04, 12.63, 18.53], [3.77, 3.96, 18.65], [1.07, 7.92, 19.21], [2.34, 15.1, 19.33], [5.28, 1.98, 19.74], [3.65, 11.14, 19.92], [4.86, 5.94, 20.16], [0.54, 13.87, 20.4], [1.75, 3.22, 20.64], [0.12, 9.9, 20.82], [3.06, 7.18, 21.23], [4.33, 0.0, 21.35], [1.63, 11.88, 21.91], [0.36, 4.71, 22.03], [2.82, 1.98, 22.44], [4.45, 8.67, 22.62], [3.24, 13.86, 22.86], [2.16, 5.94, 23.1], [0.95, 0.75, 23.34], [2.58, 9.9, 23.52], [5.04, 12.63, 23.93], [3.77, 3.96, 24.05], [1.07, 7.92, 24.61], [2.34, 15.1, 24.73], [5.28, 1.98, 25.14], [3.65, 11.14, 25.32], [4.82, 6.01, 25.53], [0.54, 13.84, 25.8], [1.76, 3.3, 25.95], [0.1, 9.91, 26.24], [2.99, 7.24, 26.6], [4.3, 15.7, 26.65], [1.19, 11.92, 27.61], [0.41, 4.82, 27.4], [3.02, 2.0, 27.59], [4.39, 8.67, 28.02], [3.05, 13.77, 28.43], [2.1, 6.16, 28.59], [1.19, 0.68, 28.4], [2.64, 10.1, 29.04], [4.25, 11.91, 29.5], [3.74, 4.09, 29.13], [2.57, 15.51, 30.21], [1.18, 3.57, 30.15], [5.38, 9.06, 30.93], [0.05, 14.29, 30.48], [5.01, 1.33, 30.35], [5.31, 9.1, 43.81], [2.61, 13.27, 43.81], [5.31, 14.26, 43.89], [2.62, 8.1, 43.89], [5.31, 12.17, 42.24], [2.61, 10.2, 42.24], [1.26, 15.14, 41.63], [3.96, 15.14, 41.63], [2.61, 12.73, 41.24], [5.32, 9.63, 41.24], [5.31, 13.58, 39.77], [2.61, 8.78, 39.77], [1.26, 11.18, 39.38], [3.96, 11.18, 39.38], [2.61, 14.15, 38.83], [5.31, 8.22, 38.83], [5.31, 13.13, 37.12], [2.61, 9.23, 37.12], [5.31, 10.32, 37.12], [2.61, 12.05, 37.12], [5.31, 8.17, 35.48], [2.6, 14.13, 35.43], [1.28, 11.22, 34.86], [3.97, 11.17, 34.84], [2.58, 8.78, 34.4], [5.28, 13.59, 34.47], [5.38, 9.6, 33.21], [2.66, 12.7, 32.9], [1.25, 7.18, 32.54], [3.97, 7.23, 32.59], [2.72, 10.12, 31.83], [5.32, 12.14, 32.01], [5.31, 1.17, 43.81], [2.61, 5.35, 43.81], [5.31, 6.34, 43.89], [2.62, 0.18, 43.89], [5.31, 4.24, 42.24], [2.61, 2.27, 42.24], [1.26, 7.22, 41.63], [3.96, 7.22, 41.63], [2.61, 4.81, 41.24], [5.32, 1.71, 41.24], [5.31, 5.66, 39.77], [2.61, 0.85, 39.77], [1.26, 3.26, 39.38], [3.96, 3.26, 39.38], [2.61, 6.22, 38.83], [5.31, 0.29, 38.83], [5.31, 5.21, 37.12], [2.61, 1.31, 37.12], [5.31, 2.4, 37.12], [2.61, 4.12, 37.12], [5.3, 0.27, 35.46], [2.61, 6.24, 35.41], [1.26, 3.26, 34.84], [3.95, 3.26, 34.84], [2.62, 0.84, 34.48], [5.31, 5.68, 34.5], [5.31, 1.65, 33.05], [2.58, 4.82, 32.92], [1.27, 15.11, 32.66], [3.97, 15.15, 32.56], [2.55, 2.23, 32.08], [5.23, 4.23, 32.18]], "largest_force_eV_per_A": 0.06}, "notes_on_the_results": {"warnings": ["MgAs₄'s bare levels, and so the dipole, are those of its partly filled plane, and may be far from a real surface's. So may the line-up, where the crystals hardly bond.", "The joined cell has rearranged, moving an atom of As in MgAs₄ by 2.7 Å, and another search could end elsewhere.", "The crystals have begun to react or mix, and the values include that. These atoms have lost at least half of their shortest bonds to their own crystal, and are bonded to the other: 1 As of MgAs₄ (from As to Si)."]}, "run_times": ["structure search with the learned potential PET-MAD and D3 (154 atoms): 591 s on 16 vCPUs (AMD EPYC).", "r²SCAN+rVV10 potentials and edges of a bulk crystal in our DFT code (20 atoms): 9 s on 16 vCPUs (AMD EPYC).", "HSE06 band edges of a bulk crystal in our DFT code (20 atoms): 27 s on 16 vCPUs (AMD EPYC).", "r²SCAN+rVV10 relaxation of a slab in our DFT code, 7 runs (64 to 154 atoms): 103 to 2,345 s each on 16 vCPUs (AMD EPYC, Intel Xeon).", "r²SCAN+rVV10 single point of a slab in our DFT code, 7 runs (64 to 154 atoms): 71 to 982 s each on 16 vCPUs (Intel Xeon)."]}